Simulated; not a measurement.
{"series": "Core-level shifts of Cl in bulk 2H-WS₂", "what_changes": "its site, its partner and the charge", "about": "These values are gathered from the members' own records, and the series may have further members that aren't given here. A pair of members is compared in the methods that have both. The methods disagree on it if two put it in opposite orders, each by more than any stated margin, and it's otherwise too close to tell if one is within that margin. Signs are counted likewise. A percentage is null where the mean size is within the margin. Agreement between methods doesn't show that they're right.", "quantities": [{"quantity": "its Cl 2p shift, against the line of Cl_S(+1) in the same crystal, in eV", "methods_and_checks": ["Each is a ΔSCF shift in VASP, with a whole core hole, on r²SCAN's structure in a cell of 120 sites, and is positive for a higher binding energy. A small v is a vacancy. This method missed its lab check: r²SCAN's shifts of hosts' atoms were a mean 56% off those measured for the same bonds at surfaces, at interfaces and in films, mostly too large at charged defects and too small at neutral ones, and its shifts of guests were 89% off. That of Si–H in silicon had the wrong sign, and no metal's line was checked."], "members": [{"member": "Cl_S–H_i(0)", "note": "The Cl has 2 W at 2.54 Å and 6 S at 2.81 to 3.24 Å.", "r²SCAN": -2.17, "HSE06": -2.24, "PBEsol": -2.06}, {"member": "Cl_S–Mo_W(+1)", "note": "The Cl has 1 Mo at 2.46 Å, 2 W at 2.46 Å and 7 S at 3.16 to 3.18 Å.", "r²SCAN": -0.11, "HSE06": -0.11, "PBEsol": -0.1}, {"member": "Cl_S–N_S(0)", "note": "The Cl has 3 W at 2.52 Å, 1 N at 2.77 Å and 6 S at 3.16 to 3.17 Å.", "r²SCAN": -1.01, "HSE06": -1.04, "PBEsol": -0.99}, {"member": "Cl_S–Nb_W(0)", "note": "The Cl has 2 W at 2.47 Å, 1 Nb at 2.50 Å and 4 S at 3.14 to 3.17 Å.", "r²SCAN": -0.65, "HSE06": -0.68, "PBEsol": -0.63}, {"member": "Cl_S–Ta_W(0)", "note": "The Cl has 2 W at 2.47 Å, 1 Ta at 2.50 Å and 4 S at 3.14 to 3.17 Å.", "r²SCAN": -0.58, "HSE06": -0.6, "PBEsol": -0.56}, {"member": "Cl_S–v_S(+1)", "note": "The Cl has 3 W at 2.43 Å.", "r²SCAN": 0.0, "HSE06": 0.01, "PBEsol": 0.02}, {"member": "Cl_S–v_S(-1)", "note": "The Cl has 3 W at 2.43 to 2.44 Å and 2 S at 3.10 Å.", "r²SCAN": -1.13, "HSE06": -1.19, "PBEsol": -1.07}], "agreement": {"margin": 0.1, "all methods": {"on_each_member's_sign": {"agree": 5, "disagree": 0, "too_close_to_tell": 2}, "on_each_pair's_order": {"agree": 19, "disagree": 0, "too_close_to_tell": 2}}, "HSE06 against r²SCAN": {"on_each_member's_sign": {"agree": 6, "disagree": 0, "too_close_to_tell": 1}, "on_each_pair's_order": {"agree": 20, "disagree": 0, "too_close_to_tell": 1}, "mean_difference": -0.0286, "mean_absolute_difference_as_percent_of_the_mean_size": 3.9, "mean_absolute_difference_in_changes_between_members_as_percent_of_their_mean_size": 4.1}, "PBEsol against r²SCAN": {"on_each_member's_sign": {"agree": 5, "disagree": 0, "too_close_to_tell": 2}, "on_each_pair's_order": {"agree": 19, "disagree": 0, "too_close_to_tell": 2}, "mean_difference": 0.0371, "mean_absolute_difference_as_percent_of_the_mean_size": 4.6, "mean_absolute_difference_in_changes_between_members_as_percent_of_their_mean_size": 4.2}}}]}